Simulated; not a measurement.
{"formula": "Rh4ZnGe2", "space_group": "P4/mmm", "property": "Bader charges", "method": {"name": "r²SCAN, with Bader's analysis of the density", "program": "our DFT code", "known_error": "In our tests on over 100 crystals, our DFT code's and VASP's mean charges of an element differed by 0.01 e in the median, and by about 0.3 e at most, in perchlorates, where our DFT code's match a calculation with all the electrons."}, "notes": ["Sites are numbered by element in the order of the structure's list, and are given only where an element's atoms differ by 0.05 e or more.", "A Bader charge is not an oxidation state: in a salt it's usually smaller, and in an alloy it also counts how the atoms share the space.", "Our own script averages the atoms' charges, and gives any maximum of the density on a bond between two like atoms of a non-metal or metalloid to those atoms.", "Electrons between the atoms, as in an electride, count as an atom's unless the density has a maximum there."], "values": {"mean_charges_e": {"Rh": -0.38, "Zn": 0.56, "Ge": 0.48}, "charges_of_unlike_sites_e": {"Ge1": 0.44, "Ge2": 0.52}, "mean_basin_volumes_Å3": {"Rh": 16.5, "Zn": 9.5, "Ge": 12.2}}, "structure": {"cell": {"a": 4.142, "c": 5.834}, "sites": [["Rh", "4i", 0, 0.5, 0.2549], ["Zn", "1a", 0, 0, 0], ["Ge", "1b", 0, 0, 0.5], ["Ge", "1c", 0.5, 0.5, 0]], "relaxed_in": "r²SCAN", "starting_structure": "a guess, made by putting other elements into another crystal's structure, and relaxing or resizing it with learned potentials"}, "ground_state": {"method": "r²SCAN", "program": "our DFT code", "energy_above_hull_meV_per_atom": 11, "magnetic_order": "none"}, "run_times": {"this_property": ["Our DFT code, r²SCAN single point with Bader charges (7 atoms, 864 k-points): 23 s on 4 vCPUs (AMD EPYC)."]}}